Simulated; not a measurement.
{"material": "Fm-3m Tl₂PtCl₆(100) on Fm-3m PbSe(100)", "family": "junctions of semiconductors and insulators", "design": {"substrate": "PbSe", "film": "Tl2PtCl6", "fit": 1}, "method": "One abrupt interface between two stoichiometric slabs in vacuum, at 0 K, with the film strained to the substrate. Indices are on the axes of each space group's standard setting. Each crystal was relaxed beforehand in r²SCAN+rVV10 in VASP. The learned potential PET-MAD ranked its faces and endings, and with D3 chose the arrangement, and but for magnetic metals and some other magnets set the film's thinning and inner displacements and each slab's far face, which DFT holds as they are. r²SCAN+rVV10 in our DFT code (PAW, 480 eV, dipole correction) relaxed up to 6 Å on each side of the interface, and the same atoms of each slab alone, for up to three pairs of endings. The values are those of the pair with the highest work of separation less the cost of its two cuts, which is the potential's less what the bare slabs gain in DFT. Band edges are those of the unstrained bulk crystals in HSE06, plus any spin–orbit shift, lined up by the atoms' potentials in each slab's middle, and followed to the interface along any field there. The spin–orbit shifts of PbSe and Tl₂PtCl₆ are HSE06's own, on that build. They're how far the whole zone's edges move, against the mean potential, when the coupling is turned on.", "check_against_measurements": {"summary": "The valence offsets were compared with published measurements on 103 pairs, whatever face was measured, and the conduction offsets on 40, many of them derived from measured gaps. They were 0.91 and 0.93 eV off (root mean square). Half of the valence offsets were within 0.38 eV, but 19 missed by over 1 eV, and the worst by 3.9 eV. Sorted afterwards, those with a face that is said to be made neutral by a partly filled plane, or with a warning of a field, did no better than predicting no change, and those with a gap of over 6 eV were about 1.2 eV off. The work and the dipole are unchecked. About a fifth of the library was added after this comparison: most of its magnets, ordered alloys and semimetals, every crystal of over 24 atoms, and those with Pr, Nd or a noble gas.", "properties": {"valence offset": {"bar": "missed, with a mean error in a change of 0.92 eV, against a bar of 0.35 and 1.76 for predicting no change", "least_change_taken_as_resolved": "0.95 eV"}, "conduction offset": {"bar": "missed, with a mean error in a change of 0.70 eV, against a bar of 0.35 and 1.42 for predicting no change", "least_change_taken_as_resolved": "0.95 eV"}}}, "known_limit": "Our DFT code often warns that a k-mesh, which is shifted off Γ, lacks the crystal's symmetry. For 107 bulk crystals with that warning, the HSE06 gaps were within 0.1 eV of VASP's. Its effect on the slabs is untested.", "warnings": ["Nothing tests how far the two crystals would react in time, or whether this interface could be grown. Other faces, endings or oxygen contents can give very different values."], "caution": "Some of these results are doubtful; see the notes after them.", "substrate": {"formula": "PbSe", "space_group": "Fm-3m", "lattice_lengths_A": [6.145, 6.145, 6.145], "face": "(100)", "cells_in_the_ending": 1, "outer_planes_before_relaxing": "PbSe, PbSe at 3.1 Å", "on_the_relaxed_bare_face": "each element's outermost atom lies at a depth of 0.0 Å for Se and 0.1 Å for Pb", "hse06_gap_eV": 0.15, "r2scan_rvv10_gap_without_spin_orbit_coupling_eV": 0.57, "spin_orbit_coupling_included": true, "bare_ionisation_energy_eV": 4.53, "bare_electron_affinity_eV": 4.37}, "film": {"formula": "Tl2PtCl6", "space_group": "Fm-3m", "lattice_lengths_A": [9.698, 9.698, 9.698], "face": "(100)", "cells_in_the_ending": 1, "outer_planes_before_relaxing": "TlCl, PtCl₄ at 2.4 Å (the cut goes through a plane of Tl₂Cl₂, and leaves it partly filled, with TlCl)", "on_the_relaxed_bare_face": "each element's outermost atom lies at a depth of 0.0 Å for Cl, 0.4 Å for Tl and 2.3 Å for Pt", "note": "The lattice lengths are the unstrained crystal's, and the bare levels the strained film's.", "hse06_gap_eV": 2.55, "r2scan_rvv10_gap_without_spin_orbit_coupling_eV": 1.67, "spin_orbit_coupling_included": true, "bare_ionisation_energy_eV": 6.94, "bare_electron_affinity_eV": 4.39}, "fit": "2 cells of Tl₂PtCl₆(100) on 5 of PbSe(100), with [010] along [01-3], in 94.4 Å² and 152 atoms; the film is strained by +0.2% and +0.2% in the plane and +0.1% along its normal", "values": {"valence_offset_eV": -2.27, "conduction_offset_eV": 0.12, "work_of_separation_J_per_m2": 0.24, "shortest_distance_across_A": 3.43, "interface_dipole_eV": 0.14, "alignment": "between types I and II, as the two conduction edges are nearly level"}, "standard_errors": {"valence_offset_eV": 0.2, "conduction_offset_eV": 0.2, "interface_dipole_eV": 0.2}, "definitions": {"valence_offset_eV": "The film's valence edge less the substrate's.", "conduction_offset_eV": "The film's conduction edge less the substrate's.", "work_of_separation_J_per_m2": "The energy to part the interface into two relaxed slabs, with the film still strained.", "shortest_distance_across_A": "The shortest distance between an atom of the substrate and one of the film.", "interface_dipole_eV": "How far joining raises the film's levels against the substrate's, from where a common vacuum level puts them.", "standard_errors": "Rough allowances for tied endings, a field in a slab, charge in r²SCAN's bands or a semimetal's gap on the k-mesh. They aren't statistical, and leave out the method's own error."}, "search": ["the learned potential PET-MAD, with D3's dispersion, relaxed 32 placings, and has a work of separation of 0.32 J/m² for this one", "PbSe ends, before relaxing and in one cell of its face, in PbSe, PbSe at 3.1 Å", "Tl₂PtCl₆ ends, before relaxing and in one cell of its face, in TlCl, PtCl₄ at 2.4 Å (the cut goes through a plane of Tl₂Cl₂, and leaves it partly filled, with TlCl)"], "other_endings": [], "bonding": "shortest distance across 3.43 Å (Cl–Pb, the film's atom first); contacts within 1.17 times their covalent radii and 0.7 Å of both atoms' shortest: none", "structure": {"cell_A": [[4.345, 8.69, 0.0], [-8.69, 4.345, 0.0], [0.0, 0.0, 57.6]], "symbols": "Pb Se Pb Se Pb Se Pb Se Pb Se Pb Se Pb Se Pb Se Pb Se Pb Se Pb Se Pb Se Pb Se Pb Se Pb Se Pb Se Pb Se Pb Se Pb Se Pb Se Pb Se Pb Se Pb Se Pb Se Pb Se Pb Se Pb Se Pb Se Pb Se Pb Se Pb Se Pb Se Pb Se Pb Se Pb Se Pb Se Pb Se Pb Se Pb Se Pb Se Tl Cl Pt Cl Cl Cl Cl Cl Tl Tl Cl Pt Cl Cl Cl Cl Cl Tl Tl Cl Pt Cl Cl Cl Cl Cl Tl Tl Cl Pt Cl Cl Cl Cl Cl Tl Tl Cl Pt Cl Cl Cl Cl Cl Tl Tl Cl Pt Cl Cl Cl Cl Cl Tl Tl Cl Pt Cl Cl Cl Cl Cl Tl Tl Cl Pt Cl Cl Cl Cl Cl Tl", "substrate_atoms": 80, "positions_from_the_learned_potential_A": [[-2.18, 6.52, 7.07], [-4.35, 4.34, 7.05], [-4.35, 4.34, 9.94], [-2.18, 6.51, 9.95], [-2.17, 6.52, 13.15], [-4.35, 4.35, 13.15], [-4.35, 4.35, 16.23], [-2.17, 6.52, 16.23], [-2.17, 6.52, 19.3], [-4.35, 4.35, 19.3], [-4.35, 4.35, 22.37], [-2.17, 6.52, 22.37], [-2.21, 6.51, 25.56], [-4.37, 4.36, 25.58], [-4.3, 4.34, 28.6], [-2.2, 6.56, 28.4], [-2.18, 10.86, 7.07], [-4.35, 8.68, 7.05], [-4.35, 8.69, 9.94], [-2.18, 10.86, 9.95], [-2.17, 10.86, 13.15], [-4.35, 8.69, 13.15], [-4.35, 8.69, 16.23], [-2.17, 10.86, 16.23], [-2.17, 10.86, 19.3], [-4.35, 8.69, 19.3], [-4.35, 8.69, 22.37], [-2.17, 10.86, 22.37], [-2.18, 10.89, 25.58], [-4.37, 8.71, 25.55], [-4.42, 8.77, 28.51], [-2.16, 10.87, 28.44], [-6.52, 6.52, 7.07], [-4.35, 13.03, 7.05], [4.34, 8.69, 9.94], [-6.52, 6.51, 9.95], [-6.52, 6.52, 13.15], [0.0, 0.0, 13.15], [0.0, 0.0, 16.23], [-6.52, 6.52, 16.23], [-6.52, 6.52, 19.3], [0.0, 0.0, 19.3], [0.0, 0.0, 22.37], [-6.52, 6.52, 22.37], [-6.54, 6.52, 25.67], [4.32, 8.7, 25.57], [-4.3, 12.94, 28.54], [-6.54, 6.54, 28.55], [2.17, 6.52, 7.07], [-0.0, 4.34, 7.05], [-0.0, 4.34, 9.94], [2.17, 6.51, 9.95], [2.17, 6.52, 13.15], [0.0, 4.35, 13.15], [0.0, 4.35, 16.23], [2.17, 6.52, 16.23], [2.17, 6.52, 19.3], [0.0, 4.35, 19.3], [0.0, 4.35, 22.37], [2.17, 6.52, 22.37], [2.15, 6.52, 25.56], [-0.02, 4.36, 25.6], [-0.08, 4.33, 28.6], [2.11, 6.54, 28.41], [-2.18, 2.17, 7.07], [-0.0, 8.68, 7.05], [-0.0, 8.69, 9.94], [-2.18, 2.17, 9.95], [-2.17, 2.17, 13.15], [0.0, 8.69, 13.15], [0.0, 8.69, 16.23], [-2.17, 2.17, 16.23], [-2.17, 2.17, 19.3], [0.0, 8.69, 19.3], [0.0, 8.69, 22.37], [-2.17, 2.17, 22.37], [-2.18, 2.2, 25.56], [-0.02, 8.7, 25.52], [-0.02, 8.68, 28.41], [-2.2, 2.17, 28.39], [-5.58, 3.28, 50.22], [-6.66, 6.52, 50.55], [-6.66, 6.53, 48.22], [-5.63, 8.62, 48.19], [-7.7, 4.44, 48.2], [-4.58, 5.48, 48.2], [-0.06, 3.23, 48.2], [-6.67, 6.53, 45.88], [-3.41, 7.62, 45.77], [-5.58, 3.28, 45.7], [-2.32, 4.36, 45.63], [-2.32, 4.36, 43.29], [-7.86, 4.3, 43.29], [-5.47, 8.76, 43.3], [-0.21, 3.38, 43.29], [-4.44, 5.33, 43.3], [-2.32, 4.36, 40.97], [-5.58, 3.27, 40.87], [-3.41, 7.62, 40.87], [-6.66, 6.53, 40.77], [-6.67, 6.53, 38.44], [-5.69, 8.65, 38.44], [-7.64, 4.42, 38.44], [-4.55, 5.55, 38.44], [-0.09, 3.16, 38.44], [-6.67, 6.53, 36.1], [-3.41, 7.62, 36.14], [-5.59, 3.27, 36.06], [-2.33, 4.34, 35.82], [-2.32, 4.35, 33.5], [-7.79, 4.27, 33.53], [-5.53, 8.77, 33.55], [-0.22, 3.32, 33.5], [-4.42, 5.38, 33.49], [-2.3, 4.36, 31.14], [-3.38, 7.61, 31.74], [0.94, 5.45, 50.22], [-0.14, 8.69, 50.55], [-0.15, 8.7, 48.22], [-3.46, 2.1, 48.19], [-1.18, 6.61, 48.2], [1.94, 7.65, 48.2], [-2.23, 9.74, 48.2], [-0.15, 8.7, 45.88], [-1.24, 1.1, 45.77], [0.93, 5.45, 45.7], [-4.49, 10.88, 45.63], [-4.49, 10.88, 43.29], [-1.34, 6.48, 43.29], [-3.3, 2.25, 43.3], [-2.38, 9.9, 43.29], [2.08, 7.51, 43.3], [-4.49, 10.88, 40.97], [0.94, 5.44, 40.87], [-1.24, 1.1, 40.87], [-0.15, 8.71, 40.77], [-0.15, 8.71, 38.44], [-3.51, 2.13, 38.44], [-1.13, 6.59, 38.44], [1.96, 7.72, 38.44], [-2.27, 9.68, 38.44], [-0.15, 8.71, 36.1], [-1.23, 1.09, 36.13], [0.95, 5.44, 36.07], [-4.49, 10.88, 35.85], [-4.49, 10.87, 33.52], [-1.28, 6.44, 33.52], [-3.37, 2.26, 33.49], [-2.39, 9.83, 33.53], [2.1, 7.55, 33.53], [-4.5, 10.86, 31.16], [-1.26, 1.08, 31.73]], "relaxed_positions_A": [[-2.18, 6.52, 7.07], [-4.35, 4.34, 7.05], [-4.35, 4.34, 9.94], [-2.18, 6.51, 9.95], [-2.17, 6.52, 13.15], [-4.35, 4.35, 13.15], [-4.35, 4.35, 16.23], [-2.17, 6.52, 16.23], [-2.17, 6.52, 19.3], [-4.35, 4.35, 19.3], [-4.35, 4.35, 22.37], [-2.17, 6.52, 22.37], [-2.2, 6.52, 25.54], [-4.36, 4.35, 25.54], [-4.35, 4.34, 28.49], [-2.19, 6.55, 28.45], [-2.18, 10.86, 7.07], [-4.35, 8.68, 7.05], [-4.35, 8.69, 9.94], [-2.18, 10.86, 9.95], [-2.17, 10.86, 13.15], [-4.35, 8.69, 13.15], [-4.35, 8.69, 16.23], [-2.17, 10.86, 16.23], [-2.17, 10.86, 19.3], [-4.35, 8.69, 19.3], [-4.35, 8.69, 22.37], [-2.17, 10.86, 22.37], [-2.17, 10.88, 25.53], [-4.36, 8.7, 25.52], [-4.42, 8.76, 28.41], [-2.16, 10.86, 28.45], [-6.52, 6.52, 7.07], [-4.35, 13.03, 7.05], [4.34, 8.69, 9.94], [-6.52, 6.51, 9.95], [-6.52, 6.52, 13.15], [0.0, 0.0, 13.15], [0.0, 0.0, 16.23], [-6.52, 6.52, 16.23], [-6.52, 6.52, 19.3], [0.0, 0.0, 19.3], [0.0, 0.0, 22.37], [-6.52, 6.52, 22.37], [-6.53, 6.52, 25.59], [4.34, 8.7, 25.53], [-4.31, 12.98, 28.44], [-6.53, 6.53, 28.55], [2.17, 6.52, 7.07], [-0.0, 4.34, 7.05], [-0.0, 4.34, 9.94], [2.17, 6.51, 9.95], [2.17, 6.52, 13.15], [0.0, 4.35, 13.15], [0.0, 4.35, 16.23], [2.17, 6.52, 16.23], [2.17, 6.52, 19.3], [0.0, 4.35, 19.3], [0.0, 4.35, 22.37], [2.17, 6.52, 22.37], [2.15, 6.52, 25.52], [-0.02, 4.35, 25.55], [-0.04, 4.36, 28.5], [2.14, 6.54, 28.43], [-2.18, 2.17, 7.07], [-0.0, 8.68, 7.05], [-0.0, 8.69, 9.94], [-2.18, 2.17, 9.95], [-2.17, 2.17, 13.15], [0.0, 8.69, 13.15], [0.0, 8.69, 16.23], [-2.17, 2.17, 16.23], [-2.17, 2.17, 19.3], [0.0, 8.69, 19.3], [0.0, 8.69, 22.37], [-2.17, 2.17, 22.37], [-2.17, 2.18, 25.53], [-0.01, 8.7, 25.51], [-0.03, 8.7, 28.4], [-2.18, 2.16, 28.44], [-5.58, 3.27, 50.22], [-6.65, 6.51, 50.56], [-6.66, 6.51, 48.22], [-5.62, 8.61, 48.2], [-7.7, 4.42, 48.2], [-4.57, 5.47, 48.2], [-0.05, 3.21, 48.21], [-6.66, 6.52, 45.88], [-3.4, 7.61, 45.77], [-5.58, 3.26, 45.71], [-2.31, 4.35, 45.63], [-2.32, 4.35, 43.3], [-7.85, 4.29, 43.29], [-5.47, 8.75, 43.3], [-0.2, 3.37, 43.3], [-4.43, 5.32, 43.3], [-2.32, 4.35, 40.97], [-5.57, 3.26, 40.87], [-3.4, 7.61, 40.87], [-6.66, 6.52, 40.77], [-6.66, 6.52, 38.44], [-5.68, 8.64, 38.44], [-7.64, 4.41, 38.44], [-4.55, 5.54, 38.44], [-0.09, 3.15, 38.45], [-6.66, 6.52, 36.12], [-3.41, 7.62, 36.06], [-5.59, 3.26, 36.0], [-2.32, 4.34, 35.91], [-2.32, 4.34, 33.58], [-7.79, 4.26, 33.58], [-5.53, 8.78, 33.61], [-0.23, 3.3, 33.59], [-4.4, 5.38, 33.58], [-2.3, 4.34, 31.25], [-3.39, 7.55, 31.64], [0.94, 5.44, 50.22], [-0.14, 8.68, 50.56], [-0.14, 8.69, 48.22], [-3.45, 2.09, 48.2], [-1.18, 6.6, 48.2], [1.94, 7.64, 48.2], [-2.23, 9.73, 48.21], [-0.15, 8.69, 45.88], [-1.23, 1.09, 45.77], [0.94, 5.44, 45.71], [-4.49, 10.86, 45.63], [-4.49, 10.87, 43.3], [-1.34, 6.46, 43.29], [-3.29, 2.23, 43.3], [-2.38, 9.88, 43.3], [2.08, 7.49, 43.3], [-4.49, 10.87, 40.97], [0.94, 5.43, 40.87], [-1.23, 1.09, 40.87], [-0.14, 8.69, 40.77], [-0.14, 8.69, 38.44], [-3.51, 2.12, 38.44], [-1.12, 6.58, 38.44], [1.97, 7.71, 38.44], [-2.26, 9.67, 38.45], [-0.15, 8.69, 36.12], [-1.22, 1.08, 36.06], [0.96, 5.44, 36.0], [-4.47, 10.87, 35.92], [-4.49, 10.86, 33.58], [-1.29, 6.43, 33.59], [-3.35, 2.25, 33.59], [-2.41, 9.82, 33.58], [2.12, 7.57, 33.61], [-4.53, 10.86, 31.25], [-1.25, 1.12, 31.65]], "largest_force_eV_per_A": 0.056}, "notes_on_the_results": {"warnings": ["Spin–orbit coupling may close or invert PbSe's gap, so its edges may be out by a few tenths of an eV.", "Tl₂PtCl₆'s bare levels, and so the dipole, are those of its partly filled plane, and may be far from a real surface's. So may the line-up, where the crystals hardly bond.", "In r²SCAN's narrower gaps the two crystals' bands overlap, so charge that passes between them may make the offsets too small.", "The comparison with measurements had no search of the whole zone, and took every spin–orbit shift from r²SCAN, so it doesn't test how the edges of PbSe and Tl₂PtCl₆ are found here."]}, "run_times": ["structure search with the learned potential PET-MAD and D3 (152 atoms): 305 s on 16 vCPUs (AMD EPYC).", "r²SCAN+rVV10 potentials and edges of a bulk crystal in our DFT code, 2 runs (2 to 9 atoms): 4 to 7 s each on 16 vCPUs (AMD EPYC).", "HSE06 band edges of a bulk crystal in our DFT code, 2 runs (2 to 9 atoms): 6 to 12 s each on 16 vCPUs (AMD EPYC).", "r²SCAN+rVV10 relaxation of a slab in our DFT code, 3 runs (72 to 152 atoms): 41 to 506 s each on 16 vCPUs (AMD EPYC, Intel Xeon).", "r²SCAN+rVV10 single point of a slab in our DFT code, 3 runs (72 to 152 atoms): 24 to 190 s each on 16 vCPUs (AMD EPYC, Intel Xeon).", "HSE06 band edges of PbSe, at listed points and over the zone, in our DFT code (2 atoms): 9 s on 16 vCPUs (Intel Xeon).", "HSE06 band edges of PbSe over the zone, without and with spin–orbit coupling, each started from r²SCAN, in our DFT code (2 atoms): 41 s on 16 vCPUs (Intel Xeon).", "HSE06 band edges of Tl₂PtCl₆, at listed points and over the zone, in our DFT code (9 atoms): 13 s on 16 vCPUs (AMD EPYC).", "HSE06 band edges of Tl₂PtCl₆ over the zone, without and with spin–orbit coupling, each started from r²SCAN, in our DFT code (9 atoms): 64 s on 16 vCPUs (Intel Xeon)."]}